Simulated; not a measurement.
{"formula": "Ba2MgBi2", "space_group": "Ibam", "property": "band gap", "method": {"name": "HSE06, without phonons or spin–orbit coupling, but for the values that name the coupling", "program": "dft", "known_error": "In our tests on 56 compounds of Tl, Pb or Bi, HSE06 without spin–orbit coupling missed the measured gap by 0.5 eV on average, and was usually too wide."}, "notes": ["The change that spin–orbit coupling makes to the gap is from HSE06 made self-consistent with it.", "The gap with the coupling is the one to compare with measurement.", "In our tests on 16 gaps under 4 eV, HSE06 with the coupling was 0.2 eV narrower than measured on average, and it can be 1 eV narrower in an ionic crystal.", "Coordinates of k are in the reciprocal axes of the conventional cell.", "The remaining notes are on the crystal's structure and ground state.", "The ground state's two gaps alone don't show whether spin–orbit coupling has inverted the bands."], "caution": "Some of these results are doubtful; see the notes after them.", "structure": {"cell": {"a": 7.52, "b": 14.541, "c": 7.16}, "sites": [["Ba", "8j", 0.191, 0.3597, 0], ["Mg", "4a", 0, 0, 0.25], ["Bi", "8j", 0.2161, 0.1145, 0]], "relaxed_in": "r²SCAN+rVV10", "starting_structure": "a guess, made by putting other elements into another crystal's structure, and relaxing or resizing it with learned potentials"}, "values": {"band_gap_eV": 1.06, "gap_type": "direct", "valence_top_at": "zone-boundary point k = (0, 1, 0)", "conduction_bottom_at": "zone-boundary point k = (0, 1, 0)", "least_direct_gap_eV": 1.06, "band_gap_with_spin_orbit_eV": 0.5, "gap_type_with_spin_orbit": "indirect", "least_direct_gap_with_spin_orbit_eV": 0.72}, "ground_state": {"method": "r²SCAN+rVV10", "program": "dft", "energy_above_hull_meV_per_atom": 0, "band_gap_eV": 0.84, "band_gap_with_spin_orbit_eV": 0.38, "magnetic_order": "none"}, "notes_on_the_results": {"notes": ["In so narrow a gap the coupling may have inverted the bands, which this calculation doesn't check."]}, "run_times": {"this_property": ["HSE06 single point with band energies, 3 runs (10 atoms): from 18 s (16 k-points, bands at 5 k-points) to 32 s (48 k-points, bands at 5 k-points) on 16 vCPUs (AMD EPYC), summing to 75 s.", "HSE06+SOC single point with band energies (10 atoms, 3×3×3 k-mesh, bands at 1 k-point): 65 s on 32 vCPUs (AMD EPYC).", "Together these used 55 vCPU-minutes."]}}